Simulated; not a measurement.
{"property": "how strain changes a point defect's energies", "host": "β-Ga2O3", "formula": "Ga2O3", "defect": "N on a site of O paired with Si on a site of Ga", "symbol": "N_O–Si_Ga", "method": "Plane-wave PAW DFT, in a supercell of 170 sites with one k-point away from Γ, Gaussian smearing of 0.01 eV and no symmetry, at 0 K and without vibrations, dispersion or spin–orbit coupling. Each charge starts from its own lowest site, structure and spin, which a search of many sites, rebonded shapes and random moves had found in r²SCAN and HSE06, without strain and with an older build. HSE06 relaxed the atoms to 0.005 eV/Å without strain, and to 0.01 at each strain of the series. DD-r²SCAN and r²SCAN each moved the atoms again, without strain. Each method has its own lattice and elastic constants, and its cutoff's middle is 510 eV in HSE06, 570 eV in DD-r²SCAN and 570 eV in r²SCAN. DD-r²SCAN is a dielectric-dependent global hybrid on r²SCAN, whose 26.5% of exact exchange is the inverse of r²SCAN's optical permittivity. G₀W₀ gives only the slope of the host's gap, on r²SCAN's orbitals and lattice and among 4×2×2 k-points, and warned that its gap or screening isn't converged. Each relaxed cell was searched for lower electronic states, with an open shell's net spin held. A strained one starts from the unstrained structure and magnetic order, so another form may come lower under strain. Dipoles come from the stress less the perfect supercell's, averaged over the defect's own symmetry. Charged formation energies have Kumagai and Oba's correction, with r²SCAN's static permittivity and its slope in the strain. Their dipoles take the band edge's own slope, in place of the program's estimated offset.", "known_error": "Against measurements, and as a share of their mean size, HSE06 missed the volumes of 12 dopants in Si, Ge, GaAs and diamond by 20% on average, the pressure shifts of 16 levels in Si, Ge, GaAs and InP by 19%, and the traceless dipoles of 6 defects in Si and diamond by 26%, with every clear sign right. Most of those levels' shifts are largely the band's own. No other host was checked, and so no oxide or nitride.", "definitions": "Strain and stress are positive in tension. The conventional cell's a lies along x and its b in the plane of x and y, and tensors are listed as xx, yy, zz, yz, xz and xy. The elastic dipole is minus the formation energy's slope in the strain, with the atoms' chemical potentials fixed. The relaxation volume is that energy's slope in the pressure, where 1 Å³ is 6.24 meV/GPa. It's the crystal's change of volume at a fixed number of sites. An atom's listed neighbours are only its nearest, and may leave out bonds that are over about a tenth longer. A charged defect's values depend on where its electrons go, and have the Fermi level tied to the valence band's top unless they name the conduction band. Where a strain splits either edge, dipoles and slopes take its mean, while the series takes the highest valence state and the lowest conduction one. Under biaxial strain the crystal is a film on the named plane with a free face, and under uniaxial stress a bar along the named direction with free sides, both by linear elasticity. The values hold only for the printed form and its copies under the host's symmetry. Any form on an unlike site or along an unlike bond wasn't strained, though it can lie close in energy and have slopes of the other sign.", "notes": ["At the charge +1: In the search this pair lay above its separated parts at every Fermi level, so it isn't bound, and would last only while they can't move.", "By the search it can also take the charge +2, +5 and +6, at which it wasn't strained.", "All the methods share a supercell and k-point that needn't have the host's symmetry. Where an unpaired electron has nearly equal orbitals to choose from, that can pick one or turn the dipole."], "host_crystal": {"space_group": "C2/m", "a_b_c_Å": {"HSE06": [12.279, 3.042, 5.808], "DD-r²SCAN": [12.163, 3.017, 5.77], "r²SCAN": [12.256, 3.04, 5.809]}, "β_in_HSE06_degrees": 103.8, "volume_per_atom_Å3": {"HSE06": 10.53, "DD-r²SCAN": 10.28, "r²SCAN": 10.51}, "bulk_modulus_GPa": {"HSE06": 181, "DD-r²SCAN": 197, "r²SCAN": 181}, "elastic_constants_in_HSE06_GPa": {"C11": 246, "C12": 127, "C13": 135, "C15": -19, "C22": 357, "C23": 81, "C25": 14, "C33": 358, "C35": 8, "C44": 52, "C46": 18, "C55": 76, "C66": 99}, "band_gap_eV": {"HSE06": 4.19, "DD-r²SCAN": 5.74, "r²SCAN": 3.02}, "gap_under_pressure_meV_per_GPa": {"HSE06": 46.3, "DD-r²SCAN": 44.7, "r²SCAN": 45.0, "G₀W₀": 53.8}, "dipole_to_add_per_unit_charge_for_the_conduction_band_in_HSE06_eV": [8.4, 7.8, 9.0, 0.0, -0.6, 0.0]}, "states": [{"charge": 1, "net_spin_μB": 1, "structure_in_HSE06": {"point_group_within_0.04_Å": "1", "in_words": "One N has 1 Si at 1.75 Å and 2 Ga at 1.92 to 2.03 Å, and lies 0.15 Å from a site of O, which in the perfect crystal has 3 neighbours at a mean 1.87 Å. One Si has 3 O at 1.64 to 1.65 Å and 1 N at 1.75 Å, and lies on a site of Ga, which in the perfect crystal has 4 neighbours at a mean 1.84 Å. The largest moments, in μB, are 0.75 on N.", "nearest_atoms_Å": ["Si -0.48 -0.72 -0.15", "N 0.47 0.72 0.15", "O -0.87 -0.68 -1.74", "O -1.69 -0.70 0.97", "O 0.42 -2.07 0.11", "Ga -0.49 2.35 -0.13", "Ga 2.47 0.84 0.49"]}, "Bader_charges_and_volumes_in_HSE06": "N -1.40 e and 13.5 Å³; Si +3.26 e and 3.0 Å³; the perfect host's Ga +2.01 e and 7.7 Å³; the perfect host's O -1.34 e and 12.4 Å³", "elastic_dipole_eV": {"HSE06": [-2.2, -1.5, -5.9, -0.1, 1.4, -0.1], "DD-r²SCAN": [-2.2, -1.3, -6.0, -0.1, 1.5, -0.1], "r²SCAN": [-2.5, -1.6, -6.1, -0.1, 1.3, -0.1]}, "relaxation_volume_Å3": {"HSE06": -2.6, "DD-r²SCAN": -2.4, "r²SCAN": -2.8}, "relaxation_volume_with_the_Fermi_level_at_the_conduction_band_Å3": {"HSE06": 4.8, "DD-r²SCAN": 4.8, "r²SCAN": 4.4}, "slopes_of_the_formation_energy": {"meV_per_%_of_biaxial_strain": {"(0 0 1)": {"HSE06": -1, "DD-r²SCAN": -6, "r²SCAN": 1}}, "meV_per_%_of_strain_under_uniaxial_stress": {"[1 0 0]": {"HSE06": -6, "DD-r²SCAN": -7, "r²SCAN": -4}}}}, {"charge": 0, "net_spin_μB": 0, "structure_in_HSE06": {"point_group_within_0.1_Å": "m", "in_words": "One Si has 3 O at 1.67 Å and 1 N at 1.71 Å, and lies on a site of Ga, which in the perfect crystal has 4 neighbours at a mean 1.84 Å. One N has 1 Si at 1.71 Å and 3 Ga at 1.98 to 2.05 Å, and lies on a site of O, which in the perfect crystal has 4 neighbours at a mean 2.01 Å.", "nearest_atoms_Å": ["Si 0.62 0.00 -0.59", "N -0.63 0.00 0.58", "O 0.24 0.00 -2.21", "O 1.55 -1.37 -0.38", "O 1.55 1.37 -0.38", "Ga -2.50 0.00 -0.05", "Ga -0.82 1.47 2.00", "Ga -0.82 -1.47 2.00"]}, "Bader_charges_and_volumes_in_HSE06": "Si +3.24 e and 3.1 Å³; N -1.96 e and 13.7 Å³", "elastic_dipole_eV": {"HSE06": [-1.6, -5.4, -5.4, 0.0, 1.5, 0.0], "DD-r²SCAN": [-1.7, -5.3, -5.6, 0.0, 1.6, 0.0], "r²SCAN": [-1.6, -5.1, -5.3, 0.0, 1.5, 0.0]}, "relaxation_volume_Å3": {"HSE06": -3.3, "DD-r²SCAN": -3.0, "r²SCAN": -3.1}, "slopes_of_the_formation_energy": {"meV_per_%_of_biaxial_strain": {"(0 0 1)": {"HSE06": 35, "DD-r²SCAN": 32, "r²SCAN": 31}}, "meV_per_%_of_strain_under_uniaxial_stress": {"[1 0 0]": {"HSE06": -23, "DD-r²SCAN": -22, "r²SCAN": -22}}}}], "levels": [{"transition": "(+1/0)", "notes": ["These charges' lowest forms are different centres, on unlike sites, along unlike axes or with their parts exchanged. So this level and its shifts hold only if the defect can move from one to the other."], "above_the_valence_band_eV": {"HSE06": 1.92, "DD-r²SCAN": 2.75, "r²SCAN": 1.16}, "growth_of_its_distance_from_the_valence_band_meV_per_GPa": {"HSE06": -4, "DD-r²SCAN": -4, "r²SCAN": -2}, "growth_of_its_distance_from_the_conduction_band_meV_per_GPa": {"HSE06": 50, "DD-r²SCAN": 49, "r²SCAN": 47}}], "agreement_of_the_methods": "Each of the defect's volumes and slopes has 3 methods. Of the 7 that aren't close to zero, they agree on every sign, and their range is a median 8% of the largest size.", "series_in_HSE06": {"hydrostatic_pressure": {"volume_change_%": [-1.5, 0.0, 1.5], "pressure_GPa": [2.8, 0.0, -2.63], "band_gap_eV": [4.316, 4.19, 4.065], "charge_+1": {"change_in_formation_energy_meV": [-45, 0, 42], "the_same_at_the_conduction_band_meV": [81, 0, -83], "mean_distance_from_N_to_its_1_nearest_Si_Å": [1.744, 1.751, 1.757], "mean_distance_from_Si_to_its_3_nearest_O_Å": [1.642, 1.645, 1.648]}, "charge_0": {"change_in_formation_energy_meV": [-56, 0, 54], "mean_distance_from_Si_to_its_3_nearest_O_Å": [1.666, 1.67, 1.673], "mean_distance_from_N_to_its_1_nearest_Si_Å": [1.701, 1.709, 1.718]}, "(+1/0)_between_different_centres_above_the_valence_band_eV": [1.907, 1.919, 1.931]}, "biaxial_strain_on_(0 0 1)": {"strain_%": [-2.0, -1.0, 0.0, 1.0, 2.0], "stress_GPa": [-7.17, -3.62, 0.0, 3.62, 7.17], "volume_change_per_unit_strain": 1.39, "band_gap_eV": [4.386, 4.293, 4.19, 4.038, 3.861], "rise_of_the_valence_top_beyond_its_mean_slope_meV": [-2, -1, 0, 41, 98], "charge_+1": {"change_in_formation_energy_meV": [0, 1, 0, 38, 88], "the_same_at_the_conduction_band_meV": [196, 104, 0, -114, -241], "mean_distance_from_N_to_its_1_nearest_Si_Å": [1.733, 1.741, 1.751, 1.76, 1.77], "mean_distance_from_Si_to_its_3_nearest_O_Å": [1.641, 1.643, 1.645, 1.647, 1.649]}, "charge_0": {"change_in_formation_energy_meV": [-63, -34, 0, 35, 68], "mean_distance_from_Si_to_its_3_nearest_O_Å": [1.663, 1.666, 1.67, 1.673, 1.677], "mean_distance_from_N_to_its_1_nearest_Si_Å": [1.699, 1.704, 1.709, 1.715, 1.721]}, "(+1/0)_between_different_centres_above_the_valence_band_eV": [1.855, 1.884, 1.919, 1.915, 1.898]}, "uniaxial_stress_along_[1 0 0]": {"strain_%": [-1.0, 0.0, 1.0], "stress_GPa": [-1.6, 0.0, 1.59], "volume_change_per_unit_strain": 0.39, "band_gap_eV": [4.221, 4.19, 4.157], "charge_+1": {"change_in_formation_energy_meV": [5, 0, -5], "the_same_at_the_conduction_band_meV": [36, 0, -38], "mean_distance_from_N_to_its_1_nearest_Si_Å": [1.75, 1.751, 1.751], "mean_distance_from_Si_to_its_3_nearest_O_Å": [1.644, 1.645, 1.646]}, "charge_0": {"change_in_formation_energy_meV": [22, 0, -23], "mean_distance_from_Si_to_its_3_nearest_O_Å": [1.67, 1.67, 1.669], "mean_distance_from_N_to_its_1_nearest_Si_Å": [1.707, 1.709, 1.712]}, "(+1/0)_between_different_centres_above_the_valence_band_eV": [1.936, 1.919, 1.9]}}, "run_times": ["HSE06 relaxation and search for lower states of the perfect supercell, in the DFT code (170 atoms): 29 s on one H200.", "HSE06 relaxation and search for lower states, in the DFT code, 2 runs (170 atoms): 30 s each on one H100.", "HSE06 relaxations and searches for lower states under strain of the perfect supercell, in the DFT code, 2 runs (170 atoms): 53 to 57 s each on one H200.", "HSE06 relaxations and searches for lower states under strain of the perfect supercell, in the DFT code (170 atoms): 91 s on one H100.", "HSE06 relaxations and searches for lower states under strain, in the DFT code, 2 runs (170 atoms): 187 to 194 s each on one H100.", "DD-r²SCAN relaxation and search for lower states of the perfect supercell, in the DFT code (170 atoms): 42 s on one H200.", "DD-r²SCAN relaxation and search for lower states, in the DFT code, 2 runs (170 atoms): 40 to 41 s each on one H100.", "r²SCAN relaxation and search for lower states of the perfect supercell, in the DFT code (170 atoms): 139 s on 8 vCPUs (AMD EPYC).", "r²SCAN relaxation and search for lower states, in the DFT code, 2 runs (170 atoms): 258 to 365 s each on 8 vCPUs (Intel Xeon)."]}